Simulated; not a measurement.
{"material": "P4/ncc Sr₃SiO₅(100) on Fm-3m Tl₂PtCl₆(100)", "family": "junctions of semiconductors and insulators", "design": {"substrate": "Tl2PtCl6", "film": "Sr3SiO5", "fit": 1}, "method": "One abrupt interface between two stoichiometric slabs in vacuum, at 0 K, with the film strained to the substrate. Indices are on the axes of each space group's standard setting. Each crystal was relaxed beforehand in r²SCAN+rVV10 in VASP. The learned potential PET-MAD ranked its faces and endings, and with D3 chose the arrangement, and but for magnetic metals and some other magnets set the film's thinning and inner displacements and each slab's far face, which DFT holds as they are. r²SCAN+rVV10 in our DFT code (PAW, 480 eV, dipole correction) relaxed up to 6 Å on each side of the interface, and the same atoms of each slab alone, for up to three pairs of endings. The values are those of the pair with the highest work of separation less the cost of its two cuts, which is the potential's less what the bare slabs gain in DFT. Band edges are those of the unstrained bulk crystals in HSE06, plus any spin–orbit shift from r²SCAN in VASP, lined up by the atoms' potentials in each slab's middle, and followed to the interface along any field there.", "check_against_measurements": {"summary": "The valence offsets were compared with published measurements on 103 pairs, whatever face was measured, and the conduction offsets on 40, many of them derived from measured gaps. They were 0.91 and 0.93 eV off (root mean square). Half of the valence offsets were within 0.38 eV, but 19 missed by over 1 eV, and the worst by 3.9 eV. Sorted afterwards, those with a face that is said to be made neutral by a partly filled plane, or with a warning of a field, did no better than predicting no change, and those with a gap of over 6 eV were about 1.2 eV off. The work and the dipole are unchecked. About a fifth of the library was added after this comparison: most of its magnets, ordered alloys and semimetals, every crystal of over 24 atoms, and those with Pr, Nd or a noble gas.", "properties": {"valence offset": {"bar": "missed, with a mean error in a change of 0.92 eV, against a bar of 0.35 and 1.76 for predicting no change", "least_change_taken_as_resolved": "0.95 eV"}, "conduction offset": {"bar": "missed, with a mean error in a change of 0.70 eV, against a bar of 0.35 and 1.42 for predicting no change", "least_change_taken_as_resolved": "0.95 eV"}}}, "known_limit": "Our DFT code often warns that a k-mesh, which is shifted off Γ, lacks the crystal's symmetry. For 107 bulk crystals with that warning, the HSE06 gaps were within 0.1 eV of VASP's. Its effect on the slabs is untested.", "warnings": ["Only those faces of Sr₃SiO₅ that have small cells were tried, so it may have one of lower energy.", "Nothing tests how far the two crystals would react in time, or whether this interface could be grown. Other faces, endings or oxygen contents can give very different values."], "caution": "Some of these results are doubtful; see the notes after them.", "substrate": {"formula": "Tl2PtCl6", "space_group": "Fm-3m", "lattice_lengths_A": [9.698, 9.698, 9.698], "face": "(100)", "cells_in_the_ending": 1, "outer_planes_before_relaxing": "TlCl, PtCl₄ at 2.4 Å (the cut goes through a plane of Tl₂Cl₂, and leaves it partly filled, with TlCl)", "on_the_relaxed_bare_face": "each element's outermost atom lies at a depth of 0.0 Å for Cl, 0.4 Å for Tl and 2.3 Å for Pt", "hse06_gap_eV": 2.56, "r2scan_rvv10_gap_without_spin_orbit_coupling_eV": 1.67, "spin_orbit_coupling_included": true, "bare_ionisation_energy_eV": 6.97, "bare_electron_affinity_eV": 4.41}, "film": {"formula": "Sr3SiO5", "space_group": "P4/ncc", "lattice_lengths_A": [6.902, 6.902, 10.787], "face": "(100)", "cells_in_the_ending": 1, "outer_planes_before_relaxing": "Sr₂, O₂ at 1.1 Å, O₂ at 1.4 Å, Sr₂Si₂O₂ at 2.2 Å", "on_the_relaxed_bare_face": "each element's outermost atom lies at a depth of 0.0 Å for Sr, 0.9 Å for O and 1.8 Å for Si", "note": "The lattice lengths are the unstrained crystal's, and the bare levels the strained film's.", "hse06_gap_eV": 5.61, "r2scan_rvv10_gap_without_spin_orbit_coupling_eV": 4.64, "spin_orbit_coupling_included": true, "bare_ionisation_energy_eV": 2.61, "bare_electron_affinity_eV": -3.0}, "fit": "2 cells of Sr₃SiO₅(100) on 3 of Tl₂PtCl₆(100), with [010] along [011], in 141.1 Å² and 324 atoms; the film is strained by −0.7% and −4.7% in the plane and +2.4% along its normal", "values": {"valence_offset_eV": 1.47, "conduction_offset_eV": 4.52, "work_of_separation_J_per_m2": 0.87, "shortest_distance_across_A": 2.27, "interface_dipole_eV": -2.9, "alignment": "staggered (type II), with the lower conduction edge in Tl₂PtCl₆ and the higher valence edge in Sr₃SiO₅"}, "standard_errors": {"valence_offset_eV": 0.2, "conduction_offset_eV": 0.2, "interface_dipole_eV": 0.2}, "definitions": {"valence_offset_eV": "The film's valence edge less the substrate's.", "conduction_offset_eV": "The film's conduction edge less the substrate's.", "work_of_separation_J_per_m2": "The energy to part the interface into two relaxed slabs, with the film still strained.", "shortest_distance_across_A": "The shortest distance between an atom of the substrate and one of the film.", "interface_dipole_eV": "How far joining raises the film's levels against the substrate's, from where a common vacuum level puts them.", "standard_errors": "Rough allowances for tied endings, a field in a slab, charge in r²SCAN's bands or a semimetal's gap on the k-mesh. They aren't statistical, and leave out the method's own error."}, "search": ["the learned potential PET-MAD, with D3's dispersion, relaxed 30 placings of 3 pairs of endings, and has a work of separation of 1.01 J/m² for this one", "Tl₂PtCl₆ ends, before relaxing and in one cell of its face, in TlCl, PtCl₄ at 2.4 Å (the cut goes through a plane of Tl₂Cl₂, and leaves it partly filled, with TlCl)", "Sr₃SiO₅ ends, before relaxing and in one cell of its face, in Sr₂, O₂ at 1.1 Å, O₂ at 1.4 Å, Sr₂Si₂O₂ at 2.2 Å"], "other_endings": ["in the same DFT with Sr₃SiO₅ ending in Sr, SrO₂ at 1.0 Å, O₂ at 1.4 Å, Sr₂Si₂O₂ at 2.2 Å (the cut goes through a plane of Sr₂O₂, and leaves it partly filled, with Sr), which ranks 0.08 J/m² behind: valence offset +1.02 eV, conduction offset +4.07 eV, dipole −2.43 eV and work of separation 0.76 J/m², with a bare ionisation energy of 3.53 eV for Sr₃SiO₅ and O–Tl nearest across (its joined cell's furthest atom, of Cl, moved 0.89 Å; less sure, for states deep in a bare slab's gap)", "in the same DFT with Sr₃SiO₅ ending in Sr₂O₂, O₂ at 0.6 Å, Sr₂Si₂O₂ at 1.3 Å, O₂ at 2.0 Å, which ranks 0.09 J/m² behind: valence offset +0.59 eV, conduction offset +3.64 eV, dipole −2.24 eV and work of separation 0.69 J/m², with a bare ionisation energy of 4.15 eV for Sr₃SiO₅ and O–Cl nearest across (its joined cell's furthest atom, of Sr, moved 2.49 Å; less sure, for a rearranged joined cell and the start of a reaction or of mixing)"], "bonding": "shortest distance across 2.27 Å (O–Tl, the film's atom first); contacts within 1.17 times their covalent radii and 0.7 Å of both atoms' shortest: O–Tl 1.4 per nm² at 2.27–2.32 Å, Sr–Cl 9.9 per nm² at 3.01–3.41 Å, Sr–Pt 0.7 per nm² at 3.61 Å", "structure": {"cell_A": [[6.857, 0.0, 0.0], [0.0, 20.572, 0.0], [0.0, 0.0, 56.0]], "symbols": "Tl Cl Pt Cl Cl Cl Cl Cl Tl Tl Cl Pt Cl Cl Cl Cl Cl Tl Tl Cl Pt Cl Cl Cl Cl Cl Tl Tl Cl Pt Cl Cl Cl Cl Cl Tl Tl Cl Pt Cl Cl Cl Cl Cl Tl Tl Cl Pt Cl Cl Cl Cl Cl Tl Tl Cl Pt Cl Cl Cl Cl Cl Tl Tl Cl Pt Cl Cl Cl Cl Cl Tl Tl Cl Pt Cl Cl Cl Cl Cl Tl Tl Cl Pt Cl Cl Cl Cl Cl Tl Tl Cl Pt Cl Cl Cl Cl Cl Tl Tl Cl Pt Cl Cl Cl Cl Cl Tl Sr Sr O O O O Sr Sr Si Si O O O O O O Sr Sr Sr Sr O O O O Sr Sr Si Si O O O O O O Sr Sr Sr Sr O O O O Sr Sr Si Si O O O O O O Sr Sr Sr Sr O O O O Sr Sr Si Si O O O O O O Sr Sr Sr Sr O O O O Sr Sr Si Si O O O O O O Sr Sr Sr Sr O O O O Sr Sr Si Si O O O O O O Sr Sr Sr Sr O O O O Sr Sr Si Si O O O O O O Sr Sr Sr Sr O O O O Sr Sr Si Si O O O O O O Sr Sr Sr Sr O O O O Sr Sr Si Si O O O O O O Sr Sr Sr Sr O O O O Sr Sr Si Si O O O O O O Sr Sr Sr Sr O O O O Sr Sr Si Si O O O O O O Sr Sr Sr Sr O O O O Sr Sr Si Si O O O O O O Sr Sr", "substrate_atoms": 108, "positions_from_the_learned_potential_A": [[3.41, 20.57, 7.5], [3.42, 3.42, 7.17], [3.43, 3.42, 9.51], [1.77, 5.07, 9.53], [5.07, 1.77, 9.52], [1.78, 1.76, 9.53], [5.06, 5.08, 9.52], [3.43, 3.42, 11.85], [0.01, 3.43, 11.95], [3.43, 20.57, 12.02], [6.86, 20.57, 12.1], [0.0, 0.0, 14.43], [5.21, 1.65, 14.43], [1.65, 5.21, 14.43], [5.21, 5.21, 14.43], [1.65, 1.65, 14.43], [0.0, 0.0, 16.76], [3.43, 0.0, 16.86], [0.0, 3.43, 16.86], [3.43, 3.43, 16.95], [3.43, 3.43, 19.28], [1.78, 5.07, 19.28], [5.07, 1.78, 19.28], [1.78, 1.78, 19.28], [5.07, 5.07, 19.28], [3.48, 3.38, 21.64], [0.03, 3.55, 21.66], [3.59, 0.03, 21.57], [0.58, 0.51, 22.56], [0.43, 0.04, 24.86], [5.96, 1.93, 25.14], [2.11, 5.06, 24.0], [5.86, 5.26, 24.89], [2.34, 1.32, 25.47], [0.34, 19.95, 27.1], [4.18, 3.75, 27.87], [3.41, 6.86, 7.5], [3.42, 10.28, 7.17], [3.43, 10.28, 9.51], [1.77, 11.93, 9.53], [5.07, 8.63, 9.52], [1.78, 8.62, 9.53], [5.06, 11.94, 9.52], [3.43, 10.28, 11.85], [0.01, 10.28, 11.95], [3.43, 6.85, 12.02], [6.86, 6.86, 12.1], [0.0, 6.86, 14.43], [5.21, 8.5, 14.43], [1.65, 12.07, 14.43], [5.21, 12.07, 14.43], [1.65, 8.5, 14.43], [0.0, 6.86, 16.76], [3.43, 6.86, 16.86], [0.0, 10.29, 16.86], [3.43, 10.29, 16.95], [3.43, 10.29, 19.28], [1.78, 11.93, 19.28], [5.07, 8.64, 19.28], [1.78, 8.64, 19.28], [5.07, 11.93, 19.28], [3.47, 10.31, 21.62], [0.02, 10.12, 21.71], [3.49, 6.85, 21.49], [0.01, 6.83, 22.19], [0.66, 6.84, 24.41], [5.91, 8.52, 24.74], [0.19, 11.76, 25.26], [3.8, 12.09, 24.56], [2.25, 8.53, 24.03], [1.71, 6.77, 26.55], [0.27, 9.18, 27.98], [3.41, 13.71, 7.5], [3.42, 17.14, 7.17], [3.43, 17.14, 9.51], [1.77, 18.78, 9.53], [5.07, 15.49, 9.52], [1.78, 15.48, 9.53], [5.06, 18.8, 9.52], [3.43, 17.14, 11.85], [0.01, 17.14, 11.95], [3.43, 13.71, 12.02], [6.86, 13.71, 12.1], [0.0, 13.71, 14.43], [5.21, 15.36, 14.43], [1.65, 18.93, 14.43], [5.21, 18.93, 14.43], [1.65, 15.36, 14.43], [0.0, 13.71, 16.76], [3.43, 13.71, 16.86], [0.0, 17.14, 16.86], [3.43, 17.14, 16.95], [3.43, 17.14, 19.28], [1.78, 18.79, 19.28], [5.07, 15.5, 19.28], [1.78, 15.5, 19.28], [5.07, 18.79, 19.28], [3.36, 17.23, 21.63], [6.78, 17.07, 21.68], [3.03, 13.6, 21.63], [6.16, 13.12, 22.31], [5.65, 13.52, 24.57], [4.37, 15.35, 23.92], [1.81, 18.71, 24.54], [5.31, 19.47, 24.34], [0.76, 14.87, 24.49], [4.96, 14.05, 26.75], [6.1, 17.02, 26.18], [0.1, 19.25, 48.83], [4.38, 14.1, 48.83], [3.23, 15.81, 47.88], [1.25, 0.38, 47.88], [0.99, 17.42, 47.76], [3.49, 12.28, 47.76], [5.8, 11.61, 46.66], [5.53, 16.75, 46.66], [2.27, 1.25, 46.96], [2.2, 16.68, 46.96], [5.6, 14.25, 46.98], [5.73, 19.4, 46.98], [3.12, 17.75, 46.14], [1.35, 12.61, 46.14], [1.52, 15.77, 45.79], [2.96, 0.34, 45.79], [1.09, 19.23, 45.63], [3.38, 14.08, 45.63], [0.11, 14.14, 44.78], [4.37, 19.29, 44.78], [6.44, 17.71, 44.45], [4.9, 12.57, 44.45], [4.65, 15.77, 44.26], [6.67, 0.34, 44.27], [2.22, 1.19, 43.45], [2.25, 16.62, 43.45], [5.65, 1.28, 43.42], [5.69, 16.71, 43.42], [2.23, 19.07, 43.38], [2.25, 13.93, 43.37], [6.73, 15.73, 42.67], [4.6, 0.31, 42.67], [4.92, 17.65, 42.34], [6.41, 12.51, 42.34], [0.07, 19.27, 42.12], [4.4, 14.13, 42.12], [0.98, 14.12, 41.2], [3.5, 19.26, 41.2], [2.98, 15.75, 40.98], [1.5, 0.32, 40.98], [1.17, 17.66, 40.65], [3.3, 12.52, 40.64], [5.66, 11.64, 39.89], [5.67, 16.78, 39.89], [2.24, 1.27, 39.89], [2.24, 16.7, 39.9], [5.67, 14.36, 39.89], [5.67, 19.51, 39.89], [3.3, 17.66, 39.14], [1.16, 12.52, 39.14], [1.49, 15.74, 38.81], [2.98, 0.32, 38.81], [0.98, 19.27, 38.59], [3.5, 14.12, 38.59], [0.07, 14.13, 37.66], [4.41, 19.27, 37.67], [6.41, 17.65, 37.44], [4.92, 12.51, 37.44], [4.6, 15.73, 37.11], [6.73, 0.3, 37.11], [2.24, 1.19, 36.36], [2.24, 16.62, 36.36], [5.66, 1.27, 36.36], [5.67, 16.7, 36.36], [2.24, 19.03, 36.36], [2.24, 13.89, 36.36], [6.73, 15.73, 35.61], [4.6, 0.31, 35.61], [4.92, 17.65, 35.28], [6.41, 12.51, 35.28], [0.07, 19.27, 35.06], [4.4, 14.13, 35.06], [0.98, 14.12, 34.13], [3.5, 19.26, 34.13], [2.98, 15.75, 33.91], [1.5, 0.32, 33.91], [1.17, 17.66, 33.58], [3.3, 12.52, 33.58], [5.67, 11.63, 32.75], [5.68, 16.79, 32.73], [2.26, 1.26, 32.83], [2.22, 16.69, 32.84], [5.69, 14.31, 32.92], [5.66, 19.46, 32.92], [3.27, 17.64, 32.02], [1.22, 12.48, 32.0], [1.46, 15.7, 31.81], [3.02, 0.27, 31.8], [0.98, 19.26, 31.47], [3.55, 14.18, 31.49], [0.02, 14.17, 30.57], [4.5, 19.3, 30.57], [6.44, 17.7, 30.44], [4.91, 12.52, 30.46], [4.86, 15.71, 30.21], [6.48, 0.28, 30.28], [2.01, 1.13, 29.45], [2.4, 16.66, 29.5], [5.61, 1.33, 29.38], [5.74, 16.74, 29.32], [2.36, 19.17, 29.31], [2.24, 14.08, 29.34], [0.09, 15.98, 28.5], [4.4, 0.62, 28.57], [4.69, 17.59, 28.39], [0.05, 12.33, 28.65], [1.07, 13.98, 27.31], [3.53, 19.43, 27.23], [0.1, 8.96, 48.83], [4.38, 3.82, 48.83], [3.23, 5.53, 47.88], [1.25, 10.66, 47.88], [0.99, 7.14, 47.76], [3.49, 1.99, 47.76], [5.8, 1.33, 46.66], [5.53, 6.47, 46.66], [2.27, 11.54, 46.96], [2.2, 6.39, 46.96], [5.6, 3.97, 46.98], [5.73, 9.11, 46.98], [3.12, 7.46, 46.14], [1.35, 2.32, 46.14], [1.52, 5.48, 45.79], [2.96, 10.63, 45.79], [1.09, 8.94, 45.63], [3.38, 3.8, 45.63], [0.11, 3.86, 44.78], [4.37, 9.0, 44.78], [6.44, 7.43, 44.45], [4.9, 2.29, 44.45], [4.65, 5.49, 44.26], [6.67, 10.63, 44.27], [2.22, 11.48, 43.45], [2.25, 6.33, 43.45], [5.65, 11.57, 43.42], [5.69, 6.43, 43.42], [2.23, 8.78, 43.38], [2.25, 3.64, 43.37], [6.73, 5.45, 42.67], [4.6, 10.59, 42.67], [4.92, 7.36, 42.34], [6.41, 2.22, 42.34], [0.07, 8.99, 42.12], [4.4, 3.84, 42.12], [0.98, 3.84, 41.2], [3.5, 8.98, 41.2], [2.98, 5.46, 40.98], [1.5, 10.6, 40.98], [1.17, 7.38, 40.65], [3.3, 2.24, 40.64], [5.66, 1.35, 39.89], [5.67, 6.49, 39.89], [2.24, 11.56, 39.89], [2.24, 6.41, 39.9], [5.67, 4.08, 39.89], [5.67, 9.22, 39.89], [3.3, 7.38, 39.14], [1.16, 2.23, 39.14], [1.49, 5.46, 38.81], [2.98, 10.6, 38.81], [0.98, 8.98, 38.59], [3.5, 3.84, 38.59], [0.07, 3.84, 37.66], [4.41, 8.99, 37.67], [6.41, 7.36, 37.44], [4.92, 2.22, 37.44], [4.6, 5.45, 37.11], [6.73, 10.59, 37.11], [2.24, 11.47, 36.36], [2.24, 6.33, 36.36], [5.66, 11.55, 36.36], [5.67, 6.41, 36.36], [2.24, 8.74, 36.36], [2.24, 3.6, 36.36], [6.73, 5.45, 35.61], [4.6, 10.59, 35.61], [4.92, 7.36, 35.28], [6.41, 2.22, 35.28], [0.07, 8.99, 35.06], [4.4, 3.84, 35.06], [0.98, 3.84, 34.13], [3.5, 8.98, 34.13], [2.98, 5.46, 33.91], [1.5, 10.6, 33.91], [1.17, 7.38, 33.58], [3.3, 2.24, 33.58], [5.68, 1.33, 32.75], [5.65, 6.49, 32.76], [2.26, 11.55, 32.83], [2.22, 6.41, 32.83], [5.67, 4.05, 32.92], [5.66, 9.14, 32.92], [3.23, 7.38, 32.01], [1.24, 2.22, 32.0], [1.47, 5.41, 31.79], [3.02, 10.54, 31.82], [0.95, 9.0, 31.55], [3.49, 3.83, 31.55], [6.85, 3.88, 30.58], [4.45, 8.99, 30.56], [6.46, 7.38, 30.38], [4.9, 2.32, 30.47], [4.72, 5.43, 30.29], [6.44, 10.44, 30.32], [2.36, 11.64, 29.58], [2.26, 6.38, 29.49], [5.68, 11.56, 29.39], [5.64, 6.4, 29.35], [2.25, 8.96, 29.16], [2.26, 3.77, 29.11], [6.74, 5.49, 28.6], [4.53, 10.79, 28.52], [4.6, 7.29, 28.47], [6.68, 2.24, 28.56], [0.67, 3.83, 27.04], [3.83, 9.02, 27.06]], "relaxed_positions_A": [[3.41, 20.57, 7.5], [3.42, 3.42, 7.17], [3.43, 3.42, 9.51], [1.77, 5.07, 9.53], [5.07, 1.77, 9.52], [1.78, 1.76, 9.53], [5.06, 5.08, 9.52], [3.43, 3.42, 11.85], [0.01, 3.43, 11.95], [3.43, 20.57, 12.02], [6.86, 20.57, 12.1], [0.0, 0.0, 14.43], [5.21, 1.65, 14.43], [1.65, 5.21, 14.43], [5.21, 5.21, 14.43], [1.65, 1.65, 14.43], [0.0, 0.0, 16.76], [3.43, 0.0, 16.86], [0.0, 3.43, 16.86], [3.43, 3.43, 16.95], [3.43, 3.43, 19.28], [1.78, 5.07, 19.28], [5.07, 1.78, 19.28], [1.78, 1.78, 19.28], [5.07, 5.07, 19.28], [3.47, 3.38, 21.62], [0.04, 3.55, 21.8], [3.57, 0.04, 21.73], [0.54, 0.49, 22.43], [0.47, 0.03, 24.77], [6.01, 1.91, 25.12], [2.1, 5.08, 23.95], [5.85, 5.28, 24.9], [2.38, 1.31, 25.26], [0.52, 19.97, 27.04], [4.19, 3.76, 27.85], [3.41, 6.86, 7.5], [3.42, 10.28, 7.17], [3.43, 10.28, 9.51], [1.77, 11.93, 9.53], [5.07, 8.63, 9.52], [1.78, 8.62, 9.53], [5.06, 11.94, 9.52], [3.43, 10.28, 11.85], [0.01, 10.28, 11.95], [3.43, 6.85, 12.02], [6.86, 6.86, 12.1], [0.0, 6.86, 14.43], [5.21, 8.5, 14.43], [1.65, 12.07, 14.43], [5.21, 12.07, 14.43], [1.65, 8.5, 14.43], [0.0, 6.86, 16.76], [3.43, 6.86, 16.86], [0.0, 10.29, 16.86], [3.43, 10.29, 16.95], [3.43, 10.29, 19.28], [1.78, 11.93, 19.28], [5.07, 8.64, 19.28], [1.78, 8.64, 19.28], [5.07, 11.93, 19.28], [3.47, 10.31, 21.6], [0.02, 10.08, 21.84], [3.49, 6.84, 21.59], [-0.03, 6.82, 22.11], [0.63, 6.84, 24.36], [5.89, 8.53, 24.68], [0.17, 11.78, 25.22], [3.84, 12.16, 24.45], [2.23, 8.53, 23.96], [1.67, 6.79, 26.5], [0.26, 9.19, 27.97], [3.41, 13.71, 7.5], [3.42, 17.14, 7.17], [3.43, 17.14, 9.51], [1.77, 18.78, 9.53], [5.07, 15.49, 9.52], [1.78, 15.48, 9.53], [5.06, 18.8, 9.52], [3.43, 17.14, 11.85], [0.01, 17.14, 11.95], [3.43, 13.71, 12.02], [6.86, 13.71, 12.1], [0.0, 13.71, 14.43], [5.21, 15.36, 14.43], [1.65, 18.93, 14.43], [5.21, 18.93, 14.43], [1.65, 15.36, 14.43], [0.0, 13.71, 16.76], [3.43, 13.71, 16.86], [0.0, 17.14, 16.86], [3.43, 17.14, 16.95], [3.43, 17.14, 19.28], [1.78, 18.79, 19.28], [5.07, 15.5, 19.28], [1.78, 15.5, 19.28], [5.07, 18.79, 19.28], [3.36, 17.24, 21.6], [6.75, 17.1, 21.73], [3.06, 13.6, 21.69], [6.22, 13.13, 22.25], [5.69, 13.56, 24.5], [4.45, 15.4, 23.82], [1.84, 18.7, 24.4], [5.34, 19.44, 24.32], [0.8, 14.89, 24.45], [4.98, 14.08, 26.67], [6.16, 17.06, 26.23], [0.09, 19.25, 48.83], [4.37, 14.11, 48.83], [3.22, 15.82, 47.87], [1.24, 0.38, 47.87], [0.98, 17.42, 47.76], [3.48, 12.28, 47.76], [5.79, 11.61, 46.65], [5.52, 16.76, 46.65], [2.26, 1.25, 46.95], [2.19, 16.68, 46.95], [5.59, 14.25, 46.98], [5.72, 19.4, 46.98], [3.11, 17.75, 46.13], [1.34, 12.61, 46.14], [1.51, 15.77, 45.79], [2.95, 0.34, 45.78], [1.09, 19.23, 45.62], [3.37, 14.09, 45.62], [0.1, 14.15, 44.78], [4.36, 19.29, 44.78], [6.43, 17.71, 44.45], [4.89, 12.57, 44.45], [4.64, 15.78, 44.26], [6.66, 0.35, 44.26], [2.21, 1.19, 43.44], [2.24, 16.62, 43.45], [5.64, 1.29, 43.41], [5.68, 16.71, 43.41], [2.22, 19.07, 43.37], [2.24, 13.93, 43.37], [6.73, 15.74, 42.67], [4.59, 0.31, 42.67], [4.92, 17.65, 42.34], [6.4, 12.51, 42.34], [0.06, 19.28, 42.12], [4.4, 14.13, 42.12], [0.97, 14.12, 41.19], [3.49, 19.27, 41.2], [2.97, 15.75, 40.98], [1.49, 0.32, 40.97], [1.16, 17.66, 40.64], [3.3, 12.52, 40.64], [5.66, 11.64, 39.89], [5.66, 16.78, 39.89], [2.23, 1.27, 39.89], [2.23, 16.7, 39.89], [5.66, 14.37, 39.89], [5.66, 19.51, 39.89], [3.3, 17.67, 39.14], [1.16, 12.52, 39.14], [1.48, 15.75, 38.81], [2.97, 0.32, 38.81], [0.97, 19.27, 38.59], [3.49, 14.13, 38.58], [0.06, 14.13, 37.66], [4.4, 19.28, 37.66], [6.4, 17.65, 37.44], [4.91, 12.51, 37.44], [4.59, 15.74, 37.11], [6.72, 0.3, 37.11], [2.23, 1.19, 36.36], [2.23, 16.62, 36.36], [5.66, 1.27, 36.36], [5.66, 16.7, 36.36], [2.23, 19.03, 36.36], [2.23, 13.89, 36.36], [6.73, 15.74, 35.6], [4.59, 0.31, 35.6], [4.92, 17.65, 35.27], [6.4, 12.51, 35.28], [0.06, 19.28, 35.05], [4.4, 14.13, 35.05], [0.97, 14.12, 34.13], [3.49, 19.27, 34.13], [2.97, 15.75, 33.91], [1.49, 0.32, 33.91], [1.16, 17.66, 33.58], [3.3, 12.52, 33.58], [5.66, 11.64, 32.8], [5.67, 16.79, 32.78], [2.25, 1.25, 32.82], [2.21, 16.69, 32.83], [5.68, 14.31, 32.87], [5.65, 19.45, 32.87], [3.25, 17.62, 31.99], [1.22, 12.46, 31.98], [1.45, 15.7, 31.8], [3.0, 0.26, 31.79], [0.95, 19.25, 31.47], [3.55, 14.17, 31.49], [-0.0, 14.16, 30.57], [4.48, 19.31, 30.58], [6.41, 17.68, 30.44], [4.92, 12.48, 30.48], [4.83, 15.68, 30.14], [6.47, 0.26, 30.23], [2.02, 1.16, 29.49], [2.4, 16.64, 29.52], [5.6, 1.32, 29.36], [5.73, 16.74, 29.3], [2.33, 19.17, 29.27], [2.24, 14.08, 29.32], [0.09, 16.0, 28.46], [4.4, 0.62, 28.51], [4.72, 17.6, 28.33], [0.0, 12.36, 28.61], [1.06, 14.0, 27.32], [3.53, 19.43, 27.21], [0.09, 8.96, 48.83], [4.37, 3.82, 48.83], [3.22, 5.53, 47.87], [1.24, 10.67, 47.87], [0.98, 7.14, 47.76], [3.48, 1.99, 47.76], [5.79, 1.33, 46.65], [5.52, 6.47, 46.65], [2.26, 11.54, 46.95], [2.19, 6.4, 46.95], [5.59, 3.97, 46.98], [5.72, 9.11, 46.98], [3.11, 7.47, 46.13], [1.34, 2.32, 46.14], [1.51, 5.48, 45.79], [2.95, 10.63, 45.78], [1.09, 8.94, 45.62], [3.37, 3.8, 45.62], [0.1, 3.86, 44.78], [4.36, 9.0, 44.78], [6.43, 7.43, 44.45], [4.89, 2.29, 44.45], [4.64, 5.49, 44.26], [6.66, 10.63, 44.26], [2.21, 11.48, 43.44], [2.24, 6.34, 43.45], [5.64, 11.57, 43.41], [5.68, 6.43, 43.41], [2.22, 8.79, 43.37], [2.24, 3.64, 43.37], [6.73, 5.45, 42.67], [4.59, 10.59, 42.67], [4.92, 7.37, 42.34], [6.4, 2.22, 42.34], [0.06, 8.99, 42.12], [4.4, 3.85, 42.12], [0.97, 3.84, 41.19], [3.49, 8.98, 41.2], [2.97, 5.46, 40.98], [1.49, 10.6, 40.97], [1.16, 7.38, 40.64], [3.3, 2.24, 40.64], [5.66, 1.35, 39.89], [5.66, 6.5, 39.89], [2.23, 11.56, 39.89], [2.23, 6.42, 39.89], [5.66, 4.08, 39.89], [5.66, 9.22, 39.89], [3.3, 7.38, 39.14], [1.16, 2.23, 39.14], [1.48, 5.46, 38.81], [2.97, 10.61, 38.81], [0.97, 8.98, 38.59], [3.49, 3.84, 38.58], [0.06, 3.85, 37.66], [4.4, 8.99, 37.66], [6.4, 7.36, 37.44], [4.91, 2.22, 37.44], [4.59, 5.45, 37.11], [6.72, 10.59, 37.11], [2.23, 11.48, 36.36], [2.23, 6.33, 36.36], [5.66, 11.56, 36.36], [5.66, 6.41, 36.36], [2.23, 8.75, 36.36], [2.23, 3.6, 36.36], [6.73, 5.45, 35.6], [4.59, 10.59, 35.6], [4.92, 7.37, 35.27], [6.4, 2.22, 35.28], [0.06, 8.99, 35.05], [4.4, 3.85, 35.05], [0.97, 3.84, 34.13], [3.49, 8.98, 34.13], [2.97, 5.46, 33.91], [1.49, 10.6, 33.91], [1.16, 7.38, 33.58], [3.3, 2.24, 33.58], [5.67, 1.34, 32.77], [5.64, 6.5, 32.8], [2.25, 11.54, 32.83], [2.21, 6.4, 32.83], [5.66, 4.05, 32.87], [5.65, 9.15, 32.87], [3.22, 7.36, 31.98], [1.23, 2.21, 31.97], [1.46, 5.41, 31.78], [3.01, 10.53, 31.81], [0.93, 8.99, 31.55], [3.5, 3.84, 31.55], [6.83, 3.88, 30.59], [4.45, 8.99, 30.57], [6.43, 7.36, 30.39], [4.87, 2.29, 30.45], [4.69, 5.39, 30.19], [6.47, 10.4, 30.2], [2.33, 11.63, 29.59], [2.26, 6.38, 29.49], [5.67, 11.56, 29.35], [5.65, 6.4, 29.32], [2.26, 8.94, 29.12], [2.26, 3.75, 29.05], [6.78, 5.5, 28.59], [4.5, 10.82, 28.48], [4.63, 7.3, 28.44], [6.66, 2.25, 28.55], [0.69, 3.83, 27.05], [3.79, 9.01, 27.08]], "largest_force_eV_per_A": 0.047}, "notes_on_the_results": {"warnings": ["The slab of Tl₂PtCl₆ carries a field, by which its levels are put 0.13 eV lower at the interface than in its middle. The values are less sure for that.", "Tl₂PtCl₆'s bare levels, and so the dipole, are those of its partly filled plane, and may be far from a real surface's. So may the line-up, where the crystals hardly bond.", "Alone, the slab of Sr₃SiO₅ has states deep in its gap, as a face that isn't fully reconstructed does. Its bare levels, the dipole and the work may therefore be far from a real surface's, and so may the line-up where the crystals hardly bond.", "In r²SCAN's narrower gaps the two crystals' bands overlap, so charge that passes between them may make the offsets too small.", "The joined cell has rearranged, moving an atom of Tl in Tl₂PtCl₆ by 3.0 Å, and another search could end elsewhere.", "The crystals have begun to react or mix, and the values include that. These atoms have lost at least half of their shortest bonds to their own crystal, and are bonded to the other: 1 Tl of Tl₂PtCl₆ (from Cl to O)."]}, "run_times": ["structure search with the learned potential PET-MAD and D3 (324 atoms): 1,568 s on 16 vCPUs (AMD EPYC).", "r²SCAN+rVV10 potentials and edges of a bulk crystal in our DFT code, 2 runs (9 to 36 atoms): 7 to 10 s each on 16 vCPUs (AMD EPYC).", "HSE06 band edges of a bulk crystal in our DFT code (9 atoms): 12 s on 16 vCPUs (AMD EPYC).", "HSE06 band edges of a bulk crystal in our DFT code (36 atoms): 8 s on 60 vCPUs (AMD EPYC).", "r²SCAN+rVV10 relaxation of a slab in our DFT code, 8 runs (108 to 324 atoms): 175 to 3,739 s each on 16 vCPUs (Intel Xeon).", "r²SCAN+rVV10 single point of a slab in our DFT code, 3 runs (324 atoms): 475 to 851 s each on 60 vCPUs (Intel Xeon).", "r²SCAN+rVV10 single point of a slab in our DFT code, 4 runs (108 to 216 atoms): 109 to 557 s each on 16 vCPUs (Intel Xeon)."]}